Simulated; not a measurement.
{"material": "amorphous Al₅₅Si₄₅ oxide", "family": "silicate, aluminate and oxynitride glasses", "design": {"Al": 55, "Mg": 0, "Sr": 0, "La": 0, "Y": 0, "Sc": 0, "Ta": 0, "Ti": 0, "nitrogen": 0}, "nominal_atomic_percent": {"Al": 20.18, "Si": 16.51, "O": 63.3}, "method": "One small cell of this glass, which a learned potential quenched from the melt. r²SCAN in the DFT code relaxed the atoms without spin, in a cell whose volume the potential had set, and HSE06 was run on the result. A gap lies between a cell's highest filled and lowest empty levels at Γ, so tail and defect states count. The formation energy is from the elements' crystals and O₂ and N₂ molecules, with no correction. The quench is many orders of magnitude faster than any real melt's, and the glass has no hydrogen or pores, so a deposited film may be denser or lighter. This composition may crystallise or unmix when it is really melted.", "check_against_measurements": "None of these values has been checked against measurements.", "atoms_in_the_cell": {"Al": 16, "O": 50, "Si": 13}, "shows_crystalline_order": false, "formation_energy_ev_per_atom": -2.984, "r2scan_gap_ev": 4.366, "hse06_gap_ev": 5.456, "relaxation": {"converged": true, "steps": 6, "energy_change_ev": -0.063, "largest_force_left_ev_per_angstrom": 0.022}, "structure_from_the_learned_potential": {"cubic_cell_side_angstrom": 10.138, "positions_angstrom": {"Al": [[1.212, 6.895, 9.333], [4.529, 0.174, 4.47], [5.755, 8.722, 1.888], [3.425, 0.53, 0.364], [5.113, 2.682, 5.431], [7.998, 0.588, 0.869], [4.977, 1.238, 7.824], [2.121, 4.14, 6.111], [5.219, 1.662, 1.991], [8.238, 2.949, 2.169], [7.044, 8.506, 4.594], [5.053, 7.11, 6.93], [8.57, 8.196, 0.156], [7.784, 5.003, 0.447], [9.794, 9.45, 8.303], [6.723, 8.825, 7.947]], "O": [[5.757, 9.283, 3.65], [7.126, 7.123, 3.505], [1.188, 3.912, 4.669], [3.677, 2.211, 1.211], [5.175, 3.047, 7.615], [8.015, 6.644, 0.489], [9.173, 3.797, 0.836], [0.029, 9.216, 2.635], [7.334, 9.133, 1.186], [7.011, 4.319, 9.175], [3.485, 6.51, 4.21], [5.024, 7.346, 1.109], [2.006, 9.887, 0.922], [1.994, 7.66, 2.481], [0.326, 7.888, 0.417], [4.835, 0.037, 1.364], [9.209, 10.053, 9.929], [4.84, 1.795, 3.699], [5.408, 7.698, 8.634], [6.353, 8.199, 6.249], [1.768, 3.832, 0.411], [1.671, 2.729, 6.973], [9.215, 3.079, 6.422], [6.41, 0.332, 8.232], [7.993, 5.108, 4.862], [8.357, 8.353, 8.411], [4.682, 1.032, 6.038], [0.932, 7.998, 7.866], [5.546, 4.997, 3.839], [1.825, 5.68, 6.864], [10.096, 0.666, 7.316], [8.851, 1.177, 2.339], [5.616, 5.482, 7.01], [0.27, 5.442, 9.296], [3.281, 4.4, 2.586], [2.898, 7.093, 9.664], [3.451, 7.7, 6.734], [3.757, 3.971, 5.234], [1.363, 7.699, 5.165], [7.395, 4.602, 2.25], [8.374, 9.618, 4.498], [3.707, 0.781, 8.868], [6.835, 2.821, 5.226], [0.339, 1.14, 4.393], [1.35, 2.536, 2.507], [3.18, 9.292, 4.184], [4.677, 5.268, 9.423], [6.854, 2.003, 1.348], [10.078, 2.769, 8.88], [9.08, 3.155, 3.784]], "Si": [[1.896, 7.286, 6.654], [2.534, 3.285, 1.697], [0.188, 2.254, 7.36], [5.651, 4.492, 8.311], [4.48, 6.867, 9.811], [2.523, 7.845, 4.009], [0.294, 3.96, 9.879], [1.154, 8.727, 1.595], [3.96, 5.01, 3.923], [7.043, 5.534, 3.589], [8.243, 3.543, 5.242], [9.448, 0.174, 3.55], [0.573, 2.679, 3.904]]}}, "structure_relaxed_by_dft": {"cubic_cell_side_angstrom": 10.138, "positions_angstrom": {"Al": [[1.209, 6.879, 9.327], [4.534, 0.177, 4.468], [5.732, 8.741, 1.88], [3.406, 0.532, 0.352], [5.121, 2.684, 5.477], [7.985, 0.593, 0.841], [4.964, 1.222, 7.844], [2.114, 4.144, 6.122], [5.205, 1.675, 1.991], [8.239, 2.95, 2.166], [7.055, 8.506, 4.6], [5.061, 7.12, 6.936], [8.556, 8.193, 0.166], [7.779, 5.006, 0.422], [9.793, 9.449, 8.31], [6.722, 8.83, 7.972]], "O": [[5.773, 9.282, 3.646], [7.165, 7.113, 3.529], [1.193, 3.905, 4.672], [3.668, 2.229, 1.194], [5.183, 3.045, 7.588], [7.975, 6.647, 0.5], [9.172, 3.805, 0.831], [0.019, 9.199, 2.633], [7.307, 9.146, 1.151], [7.02, 4.291, 9.162], [3.465, 6.506, 4.227], [5.005, 7.354, 1.119], [2.004, 9.876, 0.93], [1.988, 7.65, 2.482], [0.315, 7.876, 0.412], [4.822, 0.057, 1.356], [9.228, 10.054, 9.942], [4.835, 1.799, 3.699], [5.403, 7.695, 8.642], [6.358, 8.218, 6.259], [1.771, 3.856, 0.396], [1.686, 2.729, 6.994], [9.237, 3.061, 6.41], [6.398, 0.331, 8.275], [7.981, 5.081, 4.88], [8.358, 8.353, 8.43], [4.692, 1.02, 6.046], [0.946, 7.992, 7.87], [5.541, 5.024, 3.836], [1.862, 5.694, 6.866], [10.1, 0.656, 7.314], [8.843, 1.175, 2.329], [5.63, 5.491, 7.009], [0.244, 5.438, 9.274], [3.287, 4.409, 2.584], [2.89, 7.08, 9.662], [3.468, 7.732, 6.722], [3.762, 3.977, 5.244], [1.362, 7.718, 5.171], [7.392, 4.598, 2.252], [8.384, 9.625, 4.504], [3.666, 0.803, 8.86], [6.845, 2.785, 5.228], [0.352, 1.138, 4.375], [1.355, 2.543, 2.498], [3.196, 9.281, 4.155], [4.698, 5.262, 9.426], [6.846, 2.014, 1.337], [10.076, 2.755, 8.886], [9.083, 3.153, 3.774]], "Si": [[1.917, 7.299, 6.65], [2.533, 3.301, 1.686], [0.202, 2.242, 7.368], [5.662, 4.493, 8.297], [4.477, 6.85, 9.817], [2.513, 7.843, 4.008], [0.291, 3.963, 9.872], [1.149, 8.713, 1.587], [3.954, 5.01, 3.93], [7.057, 5.526, 3.6], [8.245, 3.52, 5.243], [9.452, 0.175, 3.543], [0.579, 2.68, 3.903]]}}, "run_times": ["a learned potential's quench at 7 K/ps in LAMMPS, 4 melts to a run, 4 runs (398 to 403 atoms): 3,744 to 4,692 s each on 4 vCPUs (AMD EPYC).", "a learned potential's quench of 6 small cells in LAMMPS (79 atoms): 255 s on 4 vCPUs (AMD EPYC).", "r²SCAN relaxation, 6 runs (79 atoms): 12 to 84 s each on 16 vCPUs (AMD EPYC, Intel Xeon).", "r²SCAN single point, 6 runs (79 atoms): 5 to 10 s each on 16 vCPUs (AMD EPYC, Intel Xeon).", "HSE06 single point, 6 runs (79 atoms): 17 to 39 s each on 16 vCPUs (AMD EPYC, Intel Xeon)."]}